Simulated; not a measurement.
{"title": "Ordered monolayers of R–PO(OH)₂ (R = dodecyl) on bare α-Al₂O₃(0001)", "method": "Plane-wave PAW DFT in VASP 6.6.1, at 0 K with no vibrations. rev-vdW-DF2 relaxed the structures, and r²SCAN+rVV10, optB88-vdW and BEEF-vdW are single points on those. The three vdW-DFs use VASP's recommended PAW datasets at 500 eV, and r²SCAN+rVV10 harder ones at 600 eV. The single points have real-space projectors, a dipole correction and on a metal a finer mesh of k-points than the relaxations. Smearing is Gaussian, of 0.15 eV on a metal and otherwise 0.03, and energies are extrapolated to none. At each density, rigid molecules with extended chains were packed from random starts, the learned potential PET-MAD-S with D3 relaxed and varied the best of those, and DFT relaxed the lowest few. The free molecule is the lowest of up to four conformers, with its chain extended. A second search on the potential began from the lowest arrangements of the heads and their protons that it had found with ethyl tails.", "known_errors": "This kind of calculation missed our marks against measured monolayers, each of which was compared at its measured density, or else at the one with the lowest energy per molecule. For 33 layers the change of work function was off by 0.5 to 0.6 eV (69 to 87%, by the functional), mostly too negative, which is about as poor as guessing one value. Only 8 of those were measured from a clean face, and there rev-vdW-DF2 was off by 0.4 eV (56%). The tilts of 22 were off by 23° (109%), mostly too large. The thicknesses of 13 were off by 18%, and the densities of 18 by 19%, both mostly too small. The energies are unchecked. A second, harder search of 55 random layers found a packing over 0.1 eV lower for 3 of them, by up to 0.3 eV (16%). It moved their changes of work function, which depend strongly on the packing, by about 0.14 eV (12%) on average, and by up to 1.6 eV. Finer k-points moved 16 layers' energies by at most 0.02 eV (0.3% on average). The layer is a perfect crystal with at most three molecules in its cell, on a flat face. So small a cell can space the heads unevenly, which overstates a layer's crowding. A real layer has disordered chains, domains and pinholes, and may rebuild the face, as thiolates do on Cu, Ag and Au by binding adatoms. The search started from the stated form of the head, with acidic protons free to move, so another form may be lower. No barrier to forming the layer, or to its falling apart, was calculated. The energies leave out the entropy that a gas loses on binding, and any solvent, so they don't by themselves say which density forms. ", "face": {"name": "bare α-Al₂O₃(0001)", "made": "The slab was cut from the bulk crystal, with 4 Al–O₃–Al layers, of which the lowest is held. Its back is bare and relaxed. It keeps the lattice constants of r²SCAN+rVV10, and was relaxed again in each layer's own cell."}, "molecule": {"formula": "C₁₂H₂₇O₃P", "smiles": "OP(=O)(O)CCCCCCCCCCCC", "R": "dodecyl"}, "equation": "R–PO(OH)₂ → RPO₃H* + H*", "notation": "* marks what is on the face, and a negative energy is downhill from the clean face and the gas. The H* is on one of the face's anions. A tilt is from the face's normal, and the thickness runs from the clean face's highest atom to each molecule's highest, both other than H, and is averaged over the cell's molecules. The change of work function is that of the vacuum level over the face, against that under the slab. It leaves out band bending.", "layers": [{"molecules_per_nm²": 5.11, "area_per_molecule_Å²": 19.6, "molecules_in_the_cell": 1, "k_points": "4×4", "energy_of_the_equation_per_molecule_eV": {"rev-vdW-DF2": -4.26, "r²SCAN+rVV10": -4.62, "optB88-vdW": -4.87, "BEEF-vdW": -3.35}, "energy_per_area_in_rev-vdW-DF2_eV_per_nm²": -21.8, "change_of_work_function_eV": {"rev-vdW-DF2": -0.2, "r²SCAN+rVV10": -0.06, "optB88-vdW": -0.18, "BEEF-vdW": -0.06}, "tilt_of_each_tail_degrees": [32], "thickness_Å": 16.0, "gauche_bonds_within_the_cell's_tails": 0, "each_molecule's_bonds_to_the_face_Å": ["O–Al 1.81, O–Al 1.83, O–Al 1.87"], "packings_relaxed_with_the_potential": 240, "DFT's_other_packings_above_it_eV_per_molecule": [0.02, 0.04], "notes_on_the_results": {"doubts": ["Protons moved as it relaxed. In each cell the molecules have given 2 to the face, where by the equation they give 1. The values are of the relaxed structure.", "One of the face's Al has moved by 1.9 Å under the layer, and the values include that change of the face."]}}, {"molecules_per_nm²": 3.41, "area_per_molecule_Å²": 29.3, "molecules_in_the_cell": 2, "k_points": "2×4", "energy_of_the_equation_per_molecule_eV": {"rev-vdW-DF2": -4.54, "r²SCAN+rVV10": -4.72, "optB88-vdW": -5.09, "BEEF-vdW": -4.07}, "energy_per_area_in_rev-vdW-DF2_eV_per_nm²": -15.5, "change_of_work_function_eV": {"rev-vdW-DF2": -0.63, "r²SCAN+rVV10": -0.55, "optB88-vdW": -0.62, "BEEF-vdW": -0.54}, "tilt_of_each_tail_degrees": [53, 53], "thickness_Å": 12.7, "gauche_bonds_within_the_cell's_tails": 0, "each_molecule's_bonds_to_the_face_Å": ["O–Al 1.78", "O–Al 1.80, O–Al 1.82, O–Al 1.83"], "packings_relaxed_with_the_potential": 480, "DFT's_other_packings_above_it_eV_per_molecule": [0.14, 0.16, 0.17, 0.34], "notes_on_the_results": {"doubts": ["Protons moved as it relaxed. In each cell the molecules have given 3 to the face, where by the equation they give 2. The values are of the relaxed structure.", "One of the face's Al has moved by 1.9 Å under the layer, and the values include that change of the face."]}}, {"molecules_per_nm²": 2.56, "area_per_molecule_Å²": 39.1, "molecules_in_the_cell": 1, "k_points": "2×4", "energy_of_the_equation_per_molecule_eV": {"rev-vdW-DF2": -5.12, "r²SCAN+rVV10": -5.4, "optB88-vdW": -5.65, "BEEF-vdW": -4.67}, "energy_per_area_in_rev-vdW-DF2_eV_per_nm²": -13.1, "change_of_work_function_eV": {"rev-vdW-DF2": -0.34, "r²SCAN+rVV10": -0.26, "optB88-vdW": -0.33, "BEEF-vdW": -0.26}, "tilt_of_each_tail_degrees": [64], "thickness_Å": 10.5, "gauche_bonds_within_the_cell's_tails": 0, "each_molecule's_bonds_to_the_face_Å": ["O–Al 1.79, O–Al 1.82, O–Al 1.84"], "packings_relaxed_with_the_potential": 240, "notes_on_the_results": {"doubts": ["Protons moved as it relaxed. In each cell the molecules have given 2 to the face, where by the equation they give 1. The values are of the relaxed structure.", "One of the face's Al has moved by 2.0 Å under the layer, and the values include that change of the face."]}}], "between_the_densities": {"molecules_per_nm²_with_the_lowest_energy_per_molecule": {"rev-vdW-DF2": 2.56, "r²SCAN+rVV10": 2.56, "optB88-vdW": 2.56, "BEEF-vdW": 2.56}, "one_density_is_within_0.05_eV_of_the_lowest_in_every_method": true, "energy_of_each_added_molecule_eV": {"from 2.56 to 3.41 per nm²": {"rev-vdW-DF2": -2.8, "r²SCAN+rVV10": -2.7, "optB88-vdW": -3.4, "BEEF-vdW": -2.3}, "from 3.41 to 5.11 per nm²": {"rev-vdW-DF2": -3.7, "r²SCAN+rVV10": -4.4, "optB88-vdW": -4.4, "BEEF-vdW": -1.9}}, "note": "An added molecule's energy is a small difference between two layers, which magnifies their errors several times."}, "structure_of_one_layer": {"molecules_per_nm²": 5.11, "cell_Å": [[4.491, -1.556, 0.0], [-0.898, 4.668, 0.0], [0.0, 0.0, 48.0]], "atoms_Å": ["Al 0.00 0.00 1.00 held", "O 2.92 -0.97 1.14 held", "O 3.87 1.45 1.14 held", "O 1.30 1.07 1.14 held", "Al 0.90 2.59 2.00 held", "Al 2.70 0.52 2.30", "O 0.62 4.04 3.30", "O -0.22 1.62 3.29", "O 2.30 2.11 3.31", "Al 0.01 0.00 4.18", "Al 0.90 2.58 4.64", "O -0.61 3.21 5.50", "O 1.08 0.94 5.49", "O 2.20 3.60 5.51", "Al 2.68 0.54 6.39", "Al -0.07 -0.08 6.79", "O 2.43 1.91 7.62", "O 1.56 -0.35 7.69", "O 4.20 -0.11 7.79", "Al 1.52 1.19 9.03", "O 4.06 3.21 10.13", "P 4.22 1.73 10.48", "O 3.01 0.87 10.06", "O 5.51 1.18 9.84", "C 4.37 1.51 12.26", "C 5.58 2.20 12.90", "C 5.81 1.70 14.32", "C 6.99 2.33 15.04", "C 7.20 1.76 16.44", "C 8.38 2.36 17.20", "C 8.57 1.76 18.59", "C 9.73 2.35 19.38", "C 9.89 1.72 20.76", "C 11.02 2.31 21.59", "C 11.14 1.67 22.97", "C 12.25 2.28 23.83", "H 3.65 -0.17 8.60", "H 3.43 1.82 12.73", "H 4.45 0.42 12.39", "H 5.42 3.30 12.89", "H 6.47 2.02 12.28", "H 5.95 0.60 14.30", "H 4.89 1.86 14.92", "H 6.84 3.43 15.11", "H 7.91 2.19 14.45", "H 7.35 0.66 16.37", "H 6.28 1.90 17.04", "H 8.24 3.46 17.29", "H 9.30 2.23 16.61", "H 8.71 0.66 18.49", "H 7.64 1.88 19.17", "H 9.59 3.44 19.48", "H 10.67 2.22 18.80", "H 10.04 0.63 20.66", "H 8.94 1.84 21.32", "H 10.87 3.40 21.70", "H 11.98 2.19 21.05", "H 10.18 1.76 23.50", "H 11.32 0.59 22.85", "H 12.32 1.77 24.81", "H 12.06 3.35 24.02", "H 13.23 2.19 23.34", "H 1.75 -1.27 7.99"]}, "run_times": ["rev-vdW-DF2 relaxation of a molecule in VASP, with the learned potential PET-MAD-S choosing the steps, 4 runs (43 atoms): 391 to 605 s each on 32 vCPUs (AMD EPYC, Intel Xeon).", "single points of a molecule in VASP, in rev-vdW-DF2, optB88-vdW, BEEF-vdW (43 atoms): 412 s on 32 vCPUs (AMD EPYC).", "single points of a molecule in VASP, in r²SCAN+rVV10 (43 atoms): 683 s on 32 vCPUs (AMD EPYC).", "search over packings with the learned potential PET-MAD-S and D3, 54 runs (33 to 83 atoms): 109 to 646 s each on 16 vCPUs (AMD EPYC, Intel Xeon).", "rev-vdW-DF2 relaxation in VASP, with the learned potential PET-MAD-S choosing the steps, 12 runs (60 to 146 atoms): 530 to 14,432 s each on 32 vCPUs (AMD EPYC, Intel Xeon).", "rev-vdW-DF2 relaxation in VASP, with the learned potential PET-MAD-S choosing the steps, 4 runs (20 to 40 atoms): 423 to 2,517 s each on 16 vCPUs (AMD EPYC, Intel Xeon).", "single points in VASP, in rev-vdW-DF2, optB88-vdW, BEEF-vdW, 4 runs (60 to 146 atoms): 426 to 1,745 s each on 32 vCPUs (AMD EPYC, Intel Xeon).", "single points in VASP, in r²SCAN+rVV10, 6 runs (20 to 146 atoms): 382 to 2,322 s each on 32 vCPUs (AMD EPYC, Intel Xeon).", "single points in VASP, in rev-vdW-DF2, with spin, 3 runs (63 to 146 atoms): 339 to 1,119 s each on 32 vCPUs (AMD EPYC).", "single points in VASP, in rev-vdW-DF2, optB88-vdW, BEEF-vdW, 2 runs (20 to 40 atoms): 612 to 829 s each on 16 vCPUs (AMD EPYC).", "search over packings with the learned potential PET-MAD-S and D3, 27 runs (86 to 146 atoms): 669 to 2,223 s each on 32 vCPUs (AMD EPYC, Intel Xeon)."]}